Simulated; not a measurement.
{"series": "Core-level shifts of the host's atoms around a guest on a site of O in α-Al₂O₃", "what_changes": "the guest and the charge, and with them at times the shape or the kind of site", "about": "These values are gathered from the members' own records, and the series may have further members that aren't given here. A pair of members is compared in the methods that have both. The methods disagree on it if two put it in opposite orders, each by more than any stated margin, and it's otherwise too close to tell if one is within that margin. Signs are counted likewise. A percentage is null where the mean size is within the margin. Agreement between methods doesn't show that they're right.", "quantities": [{"quantity": "the Al 2p shift of the defect's own Al, or else of the one whose bonds it changes most, or if our count of bonds finds none, of the one within 5.5 Å that has the largest initial-state shift, against its own site in the perfect crystal (or, if it's on none, the mean of the sites), in eV", "methods_and_checks": ["Each is a ΔSCF shift in VASP, with a whole core hole, on r²SCAN's structure in a cell of 190 sites, and is positive for a higher binding energy. A small v is a vacancy. This method missed its lab check: r²SCAN's shifts of hosts' atoms were a mean 56% off those measured for the same bonds at surfaces, at interfaces and in films, mostly too large at charged defects and too small at neutral ones, and its shifts of guests were 89% off. That of Si–H in silicon had the wrong sign, and no metal's line was checked. In our tests on a few gas molecules, the frozen core of this PAW file for Al put two Al 2p shifts a mean 0.15 eV (12%) off all-electron ΔSCF's in PySCF."], "members": [{"member": "As_O(+1)", "note": "The Al is on or near a site of its own, 2.2 Å from the nearest part of the defect, and has 4 O at 1.73 to 2.21 Å and 1 As at 2.21 Å. Another Al's initial-state shift in r²SCAN is the other way, +0.64 eV against this one's -0.06.", "r²SCAN": -0.4, "HSE06": -0.37, "PBEsol": -0.34}, {"member": "As_O(-1)", "note": "The Al is on or near a site of its own, 2.1 Å from the nearest part of the defect, and has 5 O at 1.79 to 2.21 Å and 1 As at 2.13 Å.", "r²SCAN": -1.52, "HSE06": -1.49, "PBEsol": -1.42}, {"member": "Br_O(+1)", "note": "The Al is on or near a site of its own, 2.3 Å from the nearest part of the defect, and has 5 O at 1.75 to 2.10 Å and 1 Br at 2.31 Å.", "r²SCAN": 0.59, "HSE06": 0.61, "PBEsol": 0.57}, {"member": "C_O(+2)", "note": "The Al is on or near a site of its own, 2.0 Å from the nearest part of the defect, and has 5 O at 1.78 to 2.01 Å and 1 C at 2.06 Å.", "r²SCAN": 0.74, "HSE06": 0.76, "PBEsol": 0.72}, {"member": "C_O(+4)", "note": "The Al is on or near a site of its own, 2.1 Å from the nearest part of the defect, and has 5 O at 1.73 to 2.26 Å and 1 C at 2.16 Å. In the search for starts, the same atoms had a lower state as another defect, so this one is metastable.", "r²SCAN": 2.03, "HSE06": 2.09, "PBEsol": 1.96}, {"member": "C_O(-2)", "note": "The Al is part of the defect itself, on no site of Al's own or sharing one, and has 3 O at 1.79 to 1.85 Å and 1 C at 1.98 Å.", "r²SCAN": -1.54, "HSE06": -1.49, "PBEsol": -1.43}, {"member": "Cl_O(+1)", "note": "The Al is on or near a site of its own, 2.3 Å from the nearest part of the defect, and has 5 O at 1.77 to 2.05 Å and 1 Cl at 2.26 Å.", "r²SCAN": 0.66, "HSE06": 0.67, "PBEsol": 0.63}, {"member": "F_O(+1)", "note": "The Al is on or near a site of its own, 1.9 Å from the nearest part of the defect, and has 5 O at 1.83 to 1.95 Å and 1 F at 1.94 Å.", "r²SCAN": 0.79, "HSE06": 0.79, "PBEsol": 0.76}, {"member": "F_O(-1)", "note": "The Al is on or near a site of its own, 1.5 Å from the nearest part of the defect, and has 4 O at 1.86 to 2.42 Å and 1 F at 1.91 Å.", "r²SCAN": -1.01, "HSE06": -0.93, "PBEsol": -0.9}, {"member": "N_O(+3)", "note": "The Al is on or near a site of its own, 2.1 Å from the nearest part of the defect, and has 5 O at 1.77 to 2.02 Å and 1 N at 2.09 Å.", "r²SCAN": 1.59, "HSE06": 1.62, "PBEsol": 1.53}, {"member": "N_O(-1)", "note": "The Al is on or near a site of its own, 1.8 Å from the nearest part of the defect, and has 1 N at 1.82 Å and 5 O at 1.88 to 2.03 Å.", "r²SCAN": -1.18, "HSE06": -1.17, "PBEsol": -1.12}, {"member": "P_O(+1)", "note": "The Al is on or near a site of its own, 2.2 Å from the nearest part of the defect, and has 5 O at 1.74 to 2.28 Å and 1 P at 2.20 Å. Another Al's initial-state shift in r²SCAN is the other way, -0.22 eV against this one's +0.35.", "r²SCAN": 0.12, "HSE06": 0.17, "PBEsol": 0.13}, {"member": "P_O(-1)", "note": "The Al is on or near a site of its own, 2.1 Å from the nearest part of the defect, and has 5 O at 1.81 to 2.16 Å and 1 P at 2.09 Å.", "r²SCAN": -1.57, "HSE06": -1.54, "PBEsol": -1.47}, {"member": "S_O(0)", "note": "The Al is on or near a site of its own, 2.1 Å from the nearest part of the defect, and has 5 O at 1.80 to 2.07 Å and 1 S at 2.10 Å.", "r²SCAN": -0.5, "HSE06": -0.5, "PBEsol": -0.48}, {"member": "Se_O(0)", "note": "The Al is on or near a site of its own, 2.2 Å from the nearest part of the defect, and has 5 O at 1.77 to 2.12 Å and 1 Se at 2.15 Å.", "r²SCAN": -0.53, "HSE06": -0.53, "PBEsol": -0.5}, {"member": "Te_O(0)", "note": "The Al is on or near a site of its own, 2.4 Å from the nearest part of the defect, and has 5 O at 1.76 to 2.25 Å and 1 Te at 2.36 Å.", "r²SCAN": -0.6, "HSE06": -0.56, "PBEsol": -0.55}], "agreement": {"margin": 0.1, "all methods": {"on_each_member's_sign": {"agree": 16, "disagree": 0}, "on_each_pair's_order": {"agree": 110, "disagree": 0, "too_close_to_tell": 10}}, "HSE06 against r²SCAN": {"on_each_member's_sign": {"agree": 16, "disagree": 0}, "on_each_pair's_order": {"agree": 110, "disagree": 0, "too_close_to_tell": 10}, "mean_difference": 0.0288, "mean_absolute_difference_as_percent_of_the_mean_size": 3.0, "mean_absolute_difference_in_changes_between_members_as_percent_of_their_mean_size": 2.0}, "PBEsol against r²SCAN": {"on_each_member's_sign": {"agree": 16, "disagree": 0}, "on_each_pair's_order": {"agree": 110, "disagree": 0, "too_close_to_tell": 10}, "mean_difference": 0.0263, "mean_absolute_difference_as_percent_of_the_mean_size": 5.7, "mean_absolute_difference_in_changes_between_members_as_percent_of_their_mean_size": 5.5}}}, {"quantity": "the O 1s shift of any O that is bonded to H, or else of the defect's own O, or else of the one whose bonds it changes most, or if our count of bonds finds none, of the one within 5.5 Å that has the largest initial-state shift, against its own site in the perfect crystal (or, if it's on none, the mean of the sites), in eV", "methods_and_checks": ["Each is a ΔSCF shift in VASP, with a whole core hole, on r²SCAN's structure in a cell of 190 sites, and is positive for a higher binding energy. A small v is a vacancy. This method missed its lab check: r²SCAN's shifts of hosts' atoms were a mean 56% off those measured for the same bonds at surfaces, at interfaces and in films, mostly too large at charged defects and too small at neutral ones, and its shifts of guests were 89% off. That of Si–H in silicon had the wrong sign, and no metal's line was checked."], "members": [{"member": "As_O(+1)", "note": "The O is on or near a site of its own, 2.0 Å from the nearest part of the defect, and has 3 Al at 1.87 to 2.16 Å and 1 As at 1.98 Å. Another O's initial-state shift in r²SCAN is the other way, -0.79 eV against this one's +1.50.", "r²SCAN": 0.66, "HSE06": 0.68, "PBEsol": 0.64}, {"member": "As_O(-1)", "note": "The O is on or near a site of its own, 2.8 Å from the nearest part of the defect, and has 4 Al at 1.78 to 2.20 Å.", "r²SCAN": -1.19, "HSE06": -1.19, "PBEsol": -1.15}, {"member": "Br_O(+1)", "note": "The O is on or near a site of its own, 3.9 Å from the nearest part of the defect, and has 4 Al at 1.75 to 2.07 Å. It was chosen for its initial-state shift.", "r²SCAN": 0.78, "HSE06": 0.78, "PBEsol": 0.75}, {"member": "C_O(+2)", "note": "The O is on or near a site of its own, 1.6 Å from the nearest part of the defect, and has 1 C at 1.60 Å and 3 Al at 1.91 to 1.98 Å.", "r²SCAN": 2.17, "HSE06": 2.21, "PBEsol": 2.18}, {"member": "C_O(+4)", "note": "The O is on or near a site of its own, 1.3 Å from the nearest part of the defect, and has 1 C at 1.32 Å and 2 Al at 1.96 to 1.99 Å. In the search for starts, the same atoms had a lower state as another defect, so this one is metastable.", "r²SCAN": 4.53, "HSE06": 4.68, "PBEsol": 4.35}, {"member": "C_O(-2)", "note": "The O is on or near a site of its own, 2.1 Å from the nearest part of the defect, and has 3 Al at 1.77 to 1.85 Å.", "r²SCAN": -1.74, "HSE06": -1.75, "PBEsol": -1.7}, {"member": "Cl_O(+1)", "note": "The O is on or near a site of its own, 3.9 Å from the nearest part of the defect, and has 4 Al at 1.77 to 2.05 Å. It was chosen for its initial-state shift.", "r²SCAN": 0.72, "HSE06": 0.72, "PBEsol": 0.69}, {"member": "F_O(+1)", "note": "The O is on or near a site of its own, 2.6 Å from the nearest part of the defect, and has 4 Al at 1.87 to 1.96 Å. It was chosen for its initial-state shift.", "r²SCAN": 0.63, "HSE06": 0.63, "PBEsol": 0.6}, {"member": "F_O(-1)", "note": "The O is on or near a site of its own, 2.2 Å from the nearest part of the defect, and has 3 Al at 1.81 to 1.85 Å and 1 F at 2.23 Å.", "r²SCAN": -1.21, "HSE06": -1.2, "PBEsol": -1.16}, {"member": "N_O(+3)", "note": "The O is on or near a site of its own, 1.5 Å from the nearest part of the defect, and has 1 N at 1.49 Å and 3 Al at 1.86 to 2.17 Å.", "r²SCAN": 3.74, "HSE06": 3.84, "PBEsol": 3.63}, {"member": "N_O(-1)", "note": "The O is on or near a site of its own, 2.6 Å from the nearest part of the defect, and has 4 Al at 1.81 to 2.01 Å. It was chosen for its initial-state shift.", "r²SCAN": -0.76, "HSE06": -0.76, "PBEsol": -0.73}, {"member": "P_O(+1)", "note": "The O is on or near a site of its own, 1.8 Å from the nearest part of the defect, and has 1 P at 1.84 Å and 3 Al at 1.92 to 2.09 Å.", "r²SCAN": 1.42, "HSE06": 1.44, "PBEsol": 1.34}, {"member": "P_O(-1)", "note": "The O is on or near a site of its own, 2.8 Å from the nearest part of the defect, and has 4 Al at 1.79 to 2.16 Å. It was chosen for its initial-state shift.", "r²SCAN": -1.13, "HSE06": -1.12, "PBEsol": -1.09}, {"member": "S_O(0)", "note": "The O is on or near a site of its own, 3.8 Å from the nearest part of the defect, and has 4 Al at 1.80 to 2.04 Å. It was chosen for its initial-state shift. Another O shifts the other way, by -0.35 eV in r²SCAN.", "r²SCAN": 0.34, "HSE06": 0.34, "PBEsol": 0.32}, {"member": "Se_O(0)", "note": "The O is on or near a site of its own, 3.9 Å from the nearest part of the defect, and has 4 Al at 1.77 to 2.06 Å. It was chosen for its initial-state shift. Another O shifts the other way, by -0.46 eV in r²SCAN.", "r²SCAN": 0.4, "HSE06": 0.4, "PBEsol": 0.38}, {"member": "Te_O(0)", "note": "The O is on or near a site of its own, 2.8 Å from the nearest part of the defect, and has 4 Al at 1.80 to 2.25 Å. Another O shifts the other way, by +0.55 eV in r²SCAN.", "r²SCAN": -0.77, "HSE06": -0.76, "PBEsol": -0.73}], "agreement": {"margin": 0.1, "all methods": {"on_each_member's_sign": {"agree": 16, "disagree": 0}, "on_each_pair's_order": {"agree": 110, "disagree": 0, "too_close_to_tell": 10}}, "HSE06 against r²SCAN": {"on_each_member's_sign": {"agree": 16, "disagree": 0}, "on_each_pair's_order": {"agree": 110, "disagree": 0, "too_close_to_tell": 10}, "mean_difference": 0.0219, "mean_absolute_difference_as_percent_of_the_mean_size": 1.7, "mean_absolute_difference_in_changes_between_members_as_percent_of_their_mean_size": 1.9}, "PBEsol against r²SCAN": {"on_each_member's_sign": {"agree": 16, "disagree": 0}, "on_each_pair's_order": {"agree": 111, "disagree": 0, "too_close_to_tell": 9}, "mean_difference": -0.0169, "mean_absolute_difference_as_percent_of_the_mean_size": 3.5, "mean_absolute_difference_in_changes_between_members_as_percent_of_their_mean_size": 3.5}}}]}